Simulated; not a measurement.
{"material": "Cmc2₁ Ca₃Ti₂O₇(100) on P4/nmm BiOI(001)", "family": "junctions of semiconductors and insulators", "design": {"substrate": "BiOI", "film": "Ca3Ti2O7", "fit": 1}, "method": "One abrupt interface between two stoichiometric slabs in vacuum, at 0 K, with the film strained to the substrate. Indices are on the axes of each space group's standard setting. Each crystal was relaxed beforehand in r²SCAN+rVV10 in VASP. The learned potential PET-MAD ranked its faces and endings, and with D3 chose the arrangement, and but for magnetic metals and some other magnets set the film's thinning and inner displacements and each slab's far face, which DFT holds as they are. r²SCAN+rVV10 in our DFT code (PAW, 480 eV, dipole correction) relaxed up to 6 Å on each side of the interface, and the same atoms of each slab alone, for up to three pairs of endings. The values are those of the pair with the highest work of separation less the cost of its two cuts, which is the potential's less what the bare slabs gain in DFT. Band edges are those of the unstrained bulk crystals in HSE06, plus any spin–orbit shift, lined up by the atoms' potentials in each slab's middle, and followed to the interface along any field there. The spin–orbit shifts of BiOI are HSE06's own, on that build. They're how far the whole zone's edges move, against the mean potential, when the coupling is turned on.", "check_against_measurements": {"summary": "The valence offsets were compared with published measurements on 103 pairs, whatever face was measured, and the conduction offsets on 40, many of them derived from measured gaps. They were 0.91 and 0.93 eV off (root mean square). Half of the valence offsets were within 0.38 eV, but 19 missed by over 1 eV, and the worst by 3.9 eV. Sorted afterwards, those with a face that is said to be made neutral by a partly filled plane, or with a warning of a field, did no better than predicting no change, and those with a gap of over 6 eV were about 1.2 eV off. The work and the dipole are unchecked. About a fifth of the library was added after this comparison: most of its magnets, ordered alloys and semimetals, every crystal of over 24 atoms, and those with Pr, Nd or a noble gas.", "properties": {"valence offset": {"bar": "missed, with a mean error in a change of 0.92 eV, against a bar of 0.35 and 1.76 for predicting no change", "least_change_taken_as_resolved": "0.95 eV"}, "conduction offset": {"bar": "missed, with a mean error in a change of 0.70 eV, against a bar of 0.35 and 1.42 for predicting no change", "least_change_taken_as_resolved": "0.95 eV"}}}, "known_limit": "Our DFT code often warns that a k-mesh, which is shifted off Γ, lacks the crystal's symmetry. For 107 bulk crystals with that warning, the HSE06 gaps were within 0.1 eV of VASP's. Its effect on the slabs is untested.", "warnings": ["Nothing tests how far the two crystals would react in time, or whether this interface could be grown. Other faces, endings or oxygen contents can give very different values."], "caution": "Some of these results are doubtful; see the notes after them.", "substrate": {"formula": "BiOI", "space_group": "P4/nmm", "lattice_lengths_A": [3.995, 3.995, 9.234], "face": "(001)", "cells_in_the_ending": 1, "outer_planes_before_relaxing": "I, Bi at 1.8 Å", "on_the_relaxed_bare_face": "each element's outermost atom lies at a depth of 0.0 Å for I, 1.9 Å for Bi and 3.1 Å for O", "hse06_gap_eV": 1.89, "r2scan_rvv10_gap_without_spin_orbit_coupling_eV": 1.91, "spin_orbit_coupling_included": true, "bare_ionisation_energy_eV": 6.88, "bare_electron_affinity_eV": 4.99}, "film": {"formula": "Ca3Ti2O7", "space_group": "Cmc2_1", "lattice_lengths_A": [19.41, 5.4, 5.436], "face": "(100)", "cells_in_the_ending": 1, "outer_planes_before_relaxing": "Ca₂O₂, Ti₂O₂ at 1.8 Å, O₂ at 2.2 Å", "on_the_relaxed_bare_face": "each element's outermost atom lies at a depth of 0.0 Å for O, 0.2 Å for Ca and 1.8 Å for Ti", "note": "The lattice lengths are the unstrained crystal's, and the bare levels the strained film's.", "hse06_gap_eV": 4.03, "r2scan_rvv10_gap_without_spin_orbit_coupling_eV": 2.87, "spin_orbit_coupling_included": false, "bare_ionisation_energy_eV": 5.54, "bare_electron_affinity_eV": 1.52}, "fit": "1 cell of Ca₃Ti₂O₇(100) on 2 of BiOI(001), with [001] along [110], in 31.9 Å² and 72 atoms; the film is strained by +4.6% and +3.9% in the plane and −3.2% along its normal", "values": {"valence_offset_eV": 1.3, "conduction_offset_eV": 3.44, "work_of_separation_J_per_m2": 0.34, "shortest_distance_across_A": 3.39, "interface_dipole_eV": -0.03, "alignment": "staggered (type II), with the lower conduction edge in BiOI and the higher valence edge in Ca₃Ti₂O₇"}, "standard_errors": {}, "definitions": {"valence_offset_eV": "The film's valence edge less the substrate's.", "conduction_offset_eV": "The film's conduction edge less the substrate's.", "work_of_separation_J_per_m2": "The energy to part the interface into two relaxed slabs, with the film still strained.", "shortest_distance_across_A": "The shortest distance between an atom of the substrate and one of the film.", "interface_dipole_eV": "How far joining raises the film's levels against the substrate's, from where a common vacuum level puts them."}, "search": ["the learned potential PET-MAD, with D3's dispersion, relaxed 32 placings, and has a work of separation of 0.57 J/m² for this one", "BiOI ends, before relaxing and in one cell of its face, in I, Bi at 1.8 Å", "Ca₃Ti₂O₇ ends, before relaxing and in one cell of its face, in Ca₂O₂, Ti₂O₂ at 1.8 Å, O₂ at 2.2 Å"], "other_endings": [], "bonding": "shortest distance across 3.39 Å (Ca–I, the film's atom first); contacts within 1.17 times their covalent radii and 0.7 Å of both atoms' shortest: Ca–I 6.3 per nm² at 3.39–3.40 Å", "structure": {"cell_A": [[3.995, 3.995, 0.0], [-3.995, 3.995, 0.0], [0.0, 0.0, 50.4]], "symbols": "I Bi O O Bi I I Bi O O Bi I I Bi O O Bi I I Bi O O Bi I O O Ca Ca O O Ti Ti O O Ca Ca O O O O Ti Ti O O Ca Ca O O O O Ca Ca O O Ti Ti O O Ca Ca O O O O Ti Ti O O Ca Ca O O", "substrate_atoms": 24, "positions_from_the_learned_potential_A": [[-2.0, 4.0, 7.68], [-0.0, 1.99, 9.54], [-0.0, 7.99, 10.75], [-2.0, 5.99, 10.75], [-2.0, 3.99, 11.97], [-0.0, 2.0, 13.82], [-2.0, 3.99, 16.92], [-0.0, 2.0, 18.76], [-3.99, 4.0, 20.01], [2.0, 2.0, 20.01], [-2.01, 3.98, 21.19], [0.02, 2.0, 23.09], [2.0, 4.0, 7.68], [-0.0, 5.99, 9.54], [-0.0, 3.99, 10.75], [2.0, 5.99, 10.75], [2.0, 3.99, 11.97], [-0.0, 5.99, 13.82], [2.0, 3.99, 16.92], [-0.0, 5.99, 18.76], [0.0, 4.0, 20.01], [-1.99, 2.0, 20.01], [1.99, 3.98, 21.19], [0.0, 6.02, 23.08], [0.7, 2.22, 42.72], [0.07, 6.84, 42.72], [2.9, 4.8, 42.47], [-1.32, 5.03, 42.47], [0.86, 4.65, 41.23], [-1.49, 3.0, 41.23], [0.65, 2.8, 40.95], [0.67, 6.78, 40.95], [0.25, 0.6, 40.6], [-1.53, 6.38, 40.6], [-1.52, 4.61, 39.02], [2.48, 4.61, 39.02], [0.86, 6.35, 39.04], [0.21, 2.99, 39.04], [-1.52, 6.42, 37.49], [0.29, 0.62, 37.49], [0.65, 6.78, 37.16], [0.65, 2.77, 37.16], [-1.5, 2.97, 36.89], [0.82, 4.64, 36.9], [-1.31, 4.94, 35.55], [2.8, 4.81, 35.55], [0.12, 6.85, 35.33], [0.71, 2.26, 35.33], [-1.29, 4.26, 33.38], [2.12, 4.85, 33.39], [0.8, 6.81, 33.16], [0.69, 2.95, 33.16], [-1.18, 6.64, 31.81], [0.5, 0.97, 31.82], [-1.34, 4.77, 31.55], [2.65, 4.79, 31.55], [-1.71, 2.62, 31.22], [0.48, 4.42, 31.22], [0.52, 2.63, 29.66], [0.49, 6.62, 29.66], [2.84, 4.35, 29.69], [-1.79, 4.97, 29.69], [0.48, 4.38, 28.12], [-1.75, 2.61, 28.12], [2.66, 4.81, 27.76], [-1.32, 4.79, 27.76], [0.52, 1.03, 27.5], [-1.11, 6.64, 27.5], [0.7, 3.03, 26.18], [0.89, 6.82, 26.19], [2.08, 4.85, 26.01], [-1.28, 4.21, 26.01]], "relaxed_positions_A": [[-2.0, 4.0, 7.68], [-0.0, 1.99, 9.54], [-0.0, 7.99, 10.75], [-2.0, 5.99, 10.75], [-2.0, 3.99, 11.97], [0.0, 2.0, 13.82], [-2.0, 3.99, 16.92], [0.0, 2.0, 18.76], [-3.99, 4.0, 19.98], [2.0, 2.0, 19.98], [-2.02, 3.97, 21.2], [0.01, 2.01, 23.04], [2.0, 4.0, 7.68], [-0.0, 5.99, 9.54], [-0.0, 3.99, 10.75], [2.0, 5.99, 10.75], [2.0, 3.99, 11.97], [0.0, 5.99, 13.82], [2.0, 3.99, 16.92], [0.0, 5.99, 18.76], [0.0, 4.0, 19.98], [-2.0, 2.0, 19.98], [1.98, 3.97, 21.2], [0.0, 6.01, 23.04], [0.72, 2.22, 42.68], [0.09, 6.84, 42.68], [2.91, 4.81, 42.44], [-1.31, 5.04, 42.44], [0.87, 4.65, 41.19], [-1.47, 3.01, 41.2], [0.67, 2.81, 40.91], [0.68, 6.79, 40.91], [0.26, 0.61, 40.57], [-1.52, 6.39, 40.56], [-1.51, 4.62, 38.99], [2.49, 4.61, 38.99], [0.88, 6.36, 39.01], [0.22, 2.99, 39.01], [-1.51, 6.43, 37.45], [0.3, 0.63, 37.45], [0.66, 6.79, 37.12], [0.67, 2.78, 37.13], [-1.48, 2.97, 36.86], [0.83, 4.64, 36.86], [-1.29, 4.95, 35.51], [2.81, 4.82, 35.51], [0.13, 6.86, 35.29], [0.72, 2.27, 35.29], [-1.28, 4.26, 33.35], [2.13, 4.86, 33.35], [0.81, 6.82, 33.12], [0.7, 2.95, 33.13], [-1.17, 6.64, 31.78], [0.51, 0.98, 31.78], [-1.33, 4.78, 31.51], [2.66, 4.8, 31.52], [-1.7, 2.62, 31.19], [0.49, 4.43, 31.18], [0.46, 2.6, 29.65], [0.47, 6.58, 29.65], [2.89, 4.37, 29.63], [-1.76, 5.02, 29.63], [0.48, 4.39, 28.09], [-1.74, 2.61, 28.09], [2.68, 4.8, 27.72], [-1.33, 4.81, 27.72], [0.53, 1.03, 27.44], [-1.1, 6.66, 27.44], [0.69, 3.04, 26.2], [0.91, 6.82, 26.2], [2.09, 4.85, 25.95], [-1.27, 4.22, 25.95]], "largest_force_eV_per_A": 0.015}, "notes_on_the_results": {"warnings": ["The comparison with measurements had no search of the whole zone, and took every spin–orbit shift from r²SCAN, so it doesn't test how the edges of BiOI are found here."]}, "run_times": ["structure search with the learned potential PET-MAD and D3 (72 atoms): 163 s on 16 vCPUs (AMD EPYC).", "r²SCAN+rVV10 potentials and edges of a bulk crystal in our DFT code, 2 runs (6 to 24 atoms): 7 to 9 s each on 16 vCPUs (AMD EPYC).", "HSE06 band edges of a bulk crystal in our DFT code (6 atoms): 9 s on 16 vCPUs (Intel Xeon).", "HSE06 band edges of a bulk crystal in our DFT code (24 atoms): 19 s on 60 vCPUs (AMD EPYC).", "r²SCAN+rVV10 relaxation of a slab in our DFT code, 3 runs (24 to 72 atoms): 27 to 341 s each on 16 vCPUs (Intel Xeon).", "r²SCAN+rVV10 single point of a slab in our DFT code, 3 runs (24 to 72 atoms): 17 to 121 s each on 16 vCPUs (Intel Xeon).", "HSE06 band edges of BiOI, at listed points and over the zone, in our DFT code (6 atoms): 17 s on 16 vCPUs (Intel Xeon).", "HSE06 band edges of BiOI over the zone, without and with spin–orbit coupling, each started from r²SCAN, in our DFT code (6 atoms): 41 s on 16 vCPUs (Intel Xeon).", "HSE06 band edges of Ca₃Ti₂O₇, at listed points and over the zone, in our DFT code (24 atoms): 31 s on 16 vCPUs (AMD EPYC)."]}